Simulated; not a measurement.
{"series": "Wet etching by H₂O₂ with F⁻, as an oxidant, with 3 further water molecules: Si(SiH₃)–H, with H or F on the centre", "what_changes": "the number of F groups on the centre", "about": "These values are gathered from the members' own records, and the series may have further members that aren't given here. A pair of members is compared in the methods that have both. The methods disagree on it if two put it in opposite orders, each by more than any stated margin, and it's otherwise too close to tell if one is within that margin. Signs are counted likewise. A percentage is null where the mean size is within the margin. Agreement between methods doesn't show that they're right.", "quantities": [{"quantity": "the free-energy barrier at 25 °C, in kJ/mol, as the largest rise from the separate reactants, their complex or an intermediate", "methods_and_checks": ["Each cluster is a free molecule, whose name gives the bond that breaks after a dash, or as atoms 1 and 2 of its SMILES, and one step's rate isn't a film's etch rate. The functionals' values are def2-TZVPD single points by PySCF 2.15.1, in SMD water unless another continuum is named, on B3LYP-D4's structures, which a learned potential proposed, and with B3LYP-D4's vibrations. Any CCSD(T) is Psi4 1.11's DLPNO, with MP2's correction to the basis limit and ωB97M-V's solvation. The separate reactants are the cluster alone, and the etchant with its waters, each at 1 mol/L but for water, which is pure. Every method's barrier is along the path whose top is the lowest found by ωB97M-V, though it may start from a minimum beside that path, and every method's highest free energy is on that same path, which needn't be the lowest by the other methods. These calculations missed their check against measurements. ωB97M-V's barriers are 13 kJ/mol (17%) off on average for molecules in water, and order 49 of 53 clearly different pairs rightly, but its differences are about as far off as the measured ones are large. Against films' etch rates it's 27 kJ/mol (30%) off for Si, Ge and their compounds, and 44 (54%) too low for metals' oxides. It orders only 24 of 35 clear pairs of films rightly, and wrongly makes nitride faster than silica in dilute HF, and Ge slower than Si in H₂O₂.", "In our oxidations by peroxides, ωB97M-V is on average 14 kJ/mol (about 12% of the barrier) above CCSD(T) at 100 highest saddles whose O–O is over 1.7 Å, by up to 49, but on average level with it at 292 shorter ones. So a barrier with a long O–O is probably too high, and its choice between two mechanisms with unlike O–O lengths is unreliable.", "The products' complex is the lowest oxidised form that was found, which may lie further steps beyond the last saddle.", "The etchant's parts start together, and the cost of bringing them together from a dilute bath is left out."], "members": [{"member": "SiH₂(SiH₃)–H", "note": "Oxidation in several steps. Its zero leaves out the coming together of F⁻ and H₂O₂ from a dilute bath, whose free energy is −6 kJ/mol by ωB97M-V at 1 mol/L, from three waters round each.", "ωB97M-V": 143.4, "PBE0-D3(BJ)": 125.1, "r²SCAN-D4": 93.2, "LC-ωPBE-D3(BJ)": 167.9, "CCSD(T)": 138.4, "ωB97M-V in C-PCM": 136.4}, {"member": "Si(SiH₃)F₂–H", "note": "Oxidation in several steps. Its zero leaves out the coming together of F⁻ and H₂O₂ from a dilute bath, whose free energy is −6 kJ/mol by ωB97M-V at 1 mol/L, from three waters round each.", "ωB97M-V": 84.1, "PBE0-D3(BJ)": 58.7, "r²SCAN-D4": 43.0, "LC-ωPBE-D3(BJ)": 102.2, "CCSD(T)": 74.0, "ωB97M-V in C-PCM": 79.2}], "agreement": {"margin": 4.0, "all methods": {"on_each_member's_sign": {"agree": 2, "disagree": 0}, "on_each_pair's_order": {"agree": 1, "disagree": 0}}, "PBE0-D3(BJ) against ωB97M-V": {"on_each_member's_sign": {"agree": 2, "disagree": 0}, "on_each_pair's_order": {"agree": 1, "disagree": 0}, "mean_difference": -21.9, "mean_absolute_difference_as_percent_of_the_mean_size": 19.2, "mean_absolute_difference_in_changes_between_members_as_percent_of_their_mean_size": 12.0}, "r²SCAN-D4 against ωB97M-V": {"on_each_member's_sign": {"agree": 2, "disagree": 0}, "on_each_pair's_order": {"agree": 1, "disagree": 0}, "mean_difference": -45.6, "mean_absolute_difference_as_percent_of_the_mean_size": 40.1, "mean_absolute_difference_in_changes_between_members_as_percent_of_their_mean_size": 15.3}, "LC-ωPBE-D3(BJ) against ωB97M-V": {"on_each_member's_sign": {"agree": 2, "disagree": 0}, "on_each_pair's_order": {"agree": 1, "disagree": 0}, "mean_difference": 21.3, "mean_absolute_difference_as_percent_of_the_mean_size": 18.7, "mean_absolute_difference_in_changes_between_members_as_percent_of_their_mean_size": 10.8}, "CCSD(T) against ωB97M-V": {"on_each_member's_sign": {"agree": 2, "disagree": 0}, "on_each_pair's_order": {"agree": 1, "disagree": 0}, "mean_difference": -7.55, "mean_absolute_difference_as_percent_of_the_mean_size": 6.6, "mean_absolute_difference_in_changes_between_members_as_percent_of_their_mean_size": 8.6}, "ωB97M-V in C-PCM against ωB97M-V": {"on_each_member's_sign": {"agree": 2, "disagree": 0}, "on_each_pair's_order": {"agree": 1, "disagree": 0}, "mean_difference": -5.95, "mean_absolute_difference_as_percent_of_the_mean_size": 5.2, "mean_absolute_difference_in_changes_between_members_as_percent_of_their_mean_size": 3.5}}}, {"quantity": "the path's highest free energy above the separate reactants at 25 °C, in kJ/mol", "methods_and_checks": ["Each cluster is a free molecule, whose name gives the bond that breaks after a dash, or as atoms 1 and 2 of its SMILES, and one step's rate isn't a film's etch rate. The functionals' values are def2-TZVPD single points by PySCF 2.15.1, in SMD water unless another continuum is named, on B3LYP-D4's structures, which a learned potential proposed, and with B3LYP-D4's vibrations. Any CCSD(T) is Psi4 1.11's DLPNO, with MP2's correction to the basis limit and ωB97M-V's solvation. The separate reactants are the cluster alone, and the etchant with its waters, each at 1 mol/L but for water, which is pure. Every method's barrier is along the path whose top is the lowest found by ωB97M-V, though it may start from a minimum beside that path, and every method's highest free energy is on that same path, which needn't be the lowest by the other methods. These calculations missed their check against measurements. ωB97M-V's barriers are 13 kJ/mol (17%) off on average for molecules in water, and order 49 of 53 clearly different pairs rightly, but its differences are about as far off as the measured ones are large. Against films' etch rates it's 27 kJ/mol (30%) off for Si, Ge and their compounds, and 44 (54%) too low for metals' oxides. It orders only 24 of 35 clear pairs of films rightly, and wrongly makes nitride faster than silica in dilute HF, and Ge slower than Si in H₂O₂.", "In our oxidations by peroxides, ωB97M-V is on average 14 kJ/mol (about 12% of the barrier) above CCSD(T) at 100 highest saddles whose O–O is over 1.7 Å, by up to 49, but on average level with it at 292 shorter ones. So a barrier with a long O–O is probably too high, and its choice between two mechanisms with unlike O–O lengths is unreliable.", "The products' complex is the lowest oxidised form that was found, which may lie further steps beyond the last saddle.", "The etchant's parts start together, and the cost of bringing them together from a dilute bath is left out."], "members": [{"member": "SiH₂(SiH₃)–H", "ωB97M-V": 143.4, "PBE0-D3(BJ)": 125.1, "r²SCAN-D4": 93.2, "LC-ωPBE-D3(BJ)": 167.9, "CCSD(T)": 138.4, "ωB97M-V in C-PCM": 136.4}, {"member": "Si(SiH₃)F₂–H", "ωB97M-V": 80.2, "PBE0-D3(BJ)": 58.7, "r²SCAN-D4": 36.0, "LC-ωPBE-D3(BJ)": 102.2, "CCSD(T)": 74.0, "ωB97M-V in C-PCM": 71.0}], "agreement": {"margin": 4.0, "all methods": {"on_each_member's_sign": {"agree": 2, "disagree": 0}, "on_each_pair's_order": {"agree": 1, "disagree": 0}}, "PBE0-D3(BJ) against ωB97M-V": {"on_each_member's_sign": {"agree": 2, "disagree": 0}, "on_each_pair's_order": {"agree": 1, "disagree": 0}, "mean_difference": -19.9, "mean_absolute_difference_as_percent_of_the_mean_size": 17.8, "mean_absolute_difference_in_changes_between_members_as_percent_of_their_mean_size": 5.1}, "r²SCAN-D4 against ωB97M-V": {"on_each_member's_sign": {"agree": 2, "disagree": 0}, "on_each_pair's_order": {"agree": 1, "disagree": 0}, "mean_difference": -47.2, "mean_absolute_difference_as_percent_of_the_mean_size": 42.2, "mean_absolute_difference_in_changes_between_members_as_percent_of_their_mean_size": 9.5}, "LC-ωPBE-D3(BJ) against ωB97M-V": {"on_each_member's_sign": {"agree": 2, "disagree": 0}, "on_each_pair's_order": {"agree": 1, "disagree": 0}, "mean_difference": 23.2, "mean_absolute_difference_as_percent_of_the_mean_size": 20.8, "mean_absolute_difference_in_changes_between_members_as_percent_of_their_mean_size": 4.0}, "CCSD(T) against ωB97M-V": {"on_each_member's_sign": {"agree": 2, "disagree": 0}, "on_each_pair's_order": {"agree": 1, "disagree": 0}, "mean_difference": -5.6, "mean_absolute_difference_as_percent_of_the_mean_size": 5.0, "mean_absolute_difference_in_changes_between_members_as_percent_of_their_mean_size": 1.9}, "ωB97M-V in C-PCM against ωB97M-V": {"on_each_member's_sign": {"agree": 2, "disagree": 0}, "on_each_pair's_order": {"agree": 1, "disagree": 0}, "mean_difference": -8.1, "mean_absolute_difference_as_percent_of_the_mean_size": 7.2, "mean_absolute_difference_in_changes_between_members_as_percent_of_their_mean_size": 3.5}}}]}